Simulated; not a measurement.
{"formula": "La(BH4)3", "space_group": "Fm-3c", "property": "relaxed structure and formation energy", "method": {"name": "r²SCAN", "program": "dft", "known_error": "On compounds other than oxides and halides in our tests, it missed measured formation enthalpies by 0.06 eV per atom and volumes by 1.6% on average. Its competing phases and elements may have used any of our builds. Put on one zero, their energies agreed within 0.13 meV per atom in nine of ten, but about one magnetic run in fifty ended in another state."}, "notes": ["A learned potential took the relaxation's first steps, and DFT finished it. No distortion of lower symmetry was looked for, except any that an order of spins or orbitals brings, so the crystal may be unstable against one.", "The hull is built from a list of measured and predicted phases of these elements, in the same method. Most of those were relaxed by a learned potential and then loosely by DFT, which in a few left the potential's cell as it was.", "The formation energy leaves out zero-point energy, which matters with so much hydrogen.", "Through its 12 H, La shares edges with 6 B. Through its 4 H, B shares edges with 2 La.", "The formation energy is relative to double hcp La, α-rhombohedral B and H₂ molecules.", "Our list of phases has no other structure of this formula, so none was compared.", "The gap in r²SCAN is typically 20 to 30% too narrow, by our tests."], "values": {"formation_energy_eV_per_atom": -0.345, "energy_above_hull_meV_per_atom": 0, "cohesive_energy_eV_per_atom": 3.5, "band_gap_eV": 5.31, "gap_is_direct": false, "least_direct_gap_eV": 5.33, "density_g_per_cm3": 1.53, "volume_Å3_per_atom": 12.41, "magnetic_order": "none", "dimensions_of_bonding": 3, "is_polar": false, "nearest_neighbours_Å": {"B–H": 1.22, "La–H": 2.46}, "neighbours": {"La": "12 H at 2.46 Å [distorted LaH₁₂ icosahedron]", "B": "4 H at 1.22 Å", "H": "1 B at 1.22 Å and 1 La at 2.46 Å"}, "lowest_mixture_of_other_formulas": [{"formula": "H2", "share_of_atoms": 0.422}, {"formula": "LaB12H12", "space_group": "P31c", "share_of_atoms": 0.391, "formation_energy_eV_per_atom": -0.306, "structure_is_by_analogy": true}, {"formula": "LaH3", "space_group": "P6_3cm", "share_of_atoms": 0.188, "formation_energy_eV_per_atom": -0.683, "structure_is_by_analogy": true}], "energy_above_that_mixture_meV_per_atom": -98}, "structure": {"cell": {"a": 11.666}, "sites": [["La", "8b", 0, 0, 0], ["B", "24c", 0.25, 0, 0], ["H", "96i", 0, 0.0873, 0.1917]], "relaxed_in": "r²SCAN", "before_relaxation": {"source": "a guess, made by putting other elements into another crystal's structure, and relaxing or resizing it with learned potentials", "space_group": "Fm-3c", "cell": {"a": 11.674}, "sites": [["La", "8b", 0, 0, 0], ["B", "24c", 0.25, 0, 0], ["H", "96i", 0, 0.0871, 0.1919]]}}, "notes_on_the_results": {"notes": ["The relaxed crystal is itself among the listed phases, one built by analogy with a form of PrB₃H₁₂.", "No moments survive from a start with parallel spins.", "The band gap is indirect, from Γ to a point near k = (0.14, 0.14, 0.14). At their nearest, the two edges' k-points lie 0.13 Å⁻¹ apart. The least direct gap lies at Γ. Here k is in the reciprocal axes of the conventional cell."]}, "run_times": {"relaxation_and_ground_state": ["The learned potential PET-MAD, first guess at the structure, which DFT may not use (32 atoms): 16 s on 4 vCPUs (AMD EPYC).", "r²SCAN single point, 2 runs (32 atoms): 9 s (5×5×5 k-mesh) and 12 s (3×3×3 k-mesh, spin-polarised) on 4 vCPUs (Intel Xeon).", "r²SCAN relaxation (32 atoms, 3×3×3 k-mesh, 5 steps): 16 s on 4 vCPUs (Intel Xeon).", "r²SCAN single point with band energies (32 atoms, 3×3×3 k-mesh, bands at 22 k-points): 6 s on 16 vCPUs (AMD EPYC).", "r²SCAN single point with band energies (32 atoms, 3×3×3 k-mesh, bands at 9 k-points): 15 s on 4 vCPUs (Intel Xeon).", "Together these used 6.1 vCPU-minutes."]}}